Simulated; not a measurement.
{"series": "Pd clusters on hydroxylated monoclinic HfO₂(-111), with 2.3 terminal OH and 2.3 bridging OH per nm²", "what_changes": "the number of atoms", "about": "These values are gathered from the members' own records, and the series may have further members that aren't given here. A pair of members is compared in the methods that have both. The methods disagree on it if two put it in opposite orders, each by more than any stated margin, and it's otherwise too close to tell if one is within that margin. Signs are counted likewise. A percentage is null where the mean size is within the margin. Agreement between methods doesn't show that they're right.", "quantities": [{"quantity": "binding of the last atom, against a lone adatom, in eV", "methods_and_checks": ["Slab DFT in our DFT code, on the lowest flat and heaped clusters that a search with learned potentials and DFT found. Each semilocal method relaxed those, and any hybrid's or VASP's values are single points. A positive binding is a gain. One that breaks or much stretches a bond of the slab counts as reacted, and is used only where no other was found, or where most clusters react. A cluster is heaped if an atom sits on top of others, or stands over 1.2 Å above one and clearly further from the slab, so an upright one counts. Any other is called flat, and can be tilted, puckered or even three-dimensional. Either may be a saddle. This method missed our own marks against measurements. In r²SCAN+rVV10, dimers' binding on metals had a median error of 47% (0.09 eV; always guessing the measured median gives 34%), too strong in 6 of 14, with the right sign in 10 of 11 changes over 0.1 eV. Lone atoms' binding, nearly all on metals, had a median error of 26% (0.53 eV; always guessing the measured median gives 15%), too strong in 21 of 26, with the right sign in 48 of 62 changes over 0.1 eV. Whether the flat cluster of six is the lower gave the observed wetting in 50 of 59 pairs, and wrongly said 'wets' in 9 and 'does not wet' in 0, while guessing that metals alone are wetted gets 50. No nitride, silica or passivated face was among these. The search can miss a form's lowest cluster, and the slab, its mesh or a sheet's cell can be too small. A search of twice the effort from another seed, on 25 random pairs whose surface mostly stays intact, ended over 0.1 eV lower for 8 of 129 structures and as much higher for 1 (by at most 1.2 eV, or 11% of that one's binding against free atoms). It found 6 forms that the first hadn't, and missed 3. With a denser mesh (and a metal one layer thicker) or a wider sheet, the binding per atom of 12 clusters of four against free atoms moved by at most 0.09 eV (2%). Heaped less flat moved by at most 0.11 eV (10% of its mean size), but for one case whose new search missed the lowest heap, by 2.0 eV."], "members": [{"member": "2 atoms", "note": "Its own record lists doubts.", "r²SCAN+rVV10": -0.34, "PBEsol": -0.39, "rev-vdW-DF2": -0.34, "HSE06+D3(BJ)": -0.34}, {"member": "3 atoms", "note": "Its own record lists doubts.", "r²SCAN+rVV10": -0.1, "PBEsol": -0.25, "rev-vdW-DF2": -0.16}, {"member": "4 atoms", "note": "Its own record lists doubts.", "r²SCAN+rVV10": 0.93, "PBEsol": 0.95, "rev-vdW-DF2": 0.92}, {"member": "5 atoms", "note": "Its own record lists doubts.", "r²SCAN+rVV10": 0.32, "PBEsol": 0.56, "rev-vdW-DF2": 0.39}, {"member": "6 atoms", "note": "Its own record lists doubts.", "r²SCAN+rVV10": 0.74, "rev-vdW-DF2": 0.88}], "agreement": {"margin": 0.05, "all methods": {"on_each_member's_sign": {"agree": 5, "disagree": 0}, "on_each_pair's_order": {"agree": 9, "disagree": 0, "too_close_to_tell": 1}}, "rev-vdW-DF2 against r²SCAN+rVV10": {"on_each_member's_sign": {"agree": 5, "disagree": 0}, "on_each_pair's_order": {"agree": 9, "disagree": 0, "too_close_to_tell": 1}, "mean_difference": 0.028, "mean_absolute_difference_as_percent_of_the_mean_size": 11.5, "mean_absolute_difference_in_changes_between_members_as_percent_of_their_mean_size": 14.2}, "PBEsol against r²SCAN+rVV10": {"on_each_member's_sign": {"agree": 4, "disagree": 0}, "on_each_pair's_order": {"agree": 6, "disagree": 0}, "mean_difference": 0.015, "mean_absolute_difference_as_percent_of_the_mean_size": 27.2, "mean_absolute_difference_in_changes_between_members_as_percent_of_their_mean_size": 29.3}}}, {"quantity": "energy per atom over the bulk metal, in eV", "methods_and_checks": ["Slab DFT in our DFT code, on the lowest flat and heaped clusters that a search with learned potentials and DFT found. Each semilocal method relaxed those, and any hybrid's or VASP's values are single points. A positive binding is a gain. One that breaks or much stretches a bond of the slab counts as reacted, and is used only where no other was found, or where most clusters react. A cluster is heaped if an atom sits on top of others, or stands over 1.2 Å above one and clearly further from the slab, so an upright one counts. Any other is called flat, and can be tilted, puckered or even three-dimensional. Either may be a saddle. This method missed our own marks against measurements. In r²SCAN+rVV10, dimers' binding on metals had a median error of 47% (0.09 eV; always guessing the measured median gives 34%), too strong in 6 of 14, with the right sign in 10 of 11 changes over 0.1 eV. Lone atoms' binding, nearly all on metals, had a median error of 26% (0.53 eV; always guessing the measured median gives 15%), too strong in 21 of 26, with the right sign in 48 of 62 changes over 0.1 eV. Whether the flat cluster of six is the lower gave the observed wetting in 50 of 59 pairs, and wrongly said 'wets' in 9 and 'does not wet' in 0, while guessing that metals alone are wetted gets 50. No nitride, silica or passivated face was among these. The search can miss a form's lowest cluster, and the slab, its mesh or a sheet's cell can be too small. A search of twice the effort from another seed, on 25 random pairs whose surface mostly stays intact, ended over 0.1 eV lower for 8 of 129 structures and as much higher for 1 (by at most 1.2 eV, or 11% of that one's binding against free atoms). It found 6 forms that the first hadn't, and missed 3. With a denser mesh (and a metal one layer thicker) or a wider sheet, the binding per atom of 12 clusters of four against free atoms moved by at most 0.09 eV (2%). Heaped less flat moved by at most 0.11 eV (10% of its mean size), but for one case whose new search missed the lowest heap, by 2.0 eV."], "members": [{"member": "2 atoms", "note": "Its own record lists doubts.", "r²SCAN+rVV10": 1.89, "PBEsol": 1.96, "rev-vdW-DF2": 1.82}, {"member": "3 atoms", "note": "Its own record lists doubts.", "r²SCAN+rVV10": 1.86, "PBEsol": 1.98, "rev-vdW-DF2": 1.82}, {"member": "4 atoms", "note": "Its own record lists doubts.", "r²SCAN+rVV10": 1.59, "PBEsol": 1.68, "rev-vdW-DF2": 1.55}, {"member": "5 atoms", "note": "Its own record lists doubts.", "r²SCAN+rVV10": 1.55, "PBEsol": 1.59, "rev-vdW-DF2": 1.49}, {"member": "6 atoms", "note": "Its own record lists doubts.", "r²SCAN+rVV10": 1.46, "rev-vdW-DF2": 1.37}], "agreement": {"margin": 0.04, "all methods": {"on_each_member's_sign": {"agree": 5, "disagree": 0}, "on_each_pair's_order": {"agree": 8, "disagree": 0, "too_close_to_tell": 2}}, "rev-vdW-DF2 against r²SCAN+rVV10": {"on_each_member's_sign": {"agree": 5, "disagree": 0}, "on_each_pair's_order": {"agree": 8, "disagree": 0, "too_close_to_tell": 2}, "mean_difference": -0.06, "mean_absolute_difference_as_percent_of_the_mean_size": 3.6, "mean_absolute_difference_in_changes_between_members_as_percent_of_their_mean_size": 11.1}, "PBEsol against r²SCAN+rVV10": {"on_each_member's_sign": {"agree": 4, "disagree": 0}, "on_each_pair's_order": {"agree": 4, "disagree": 0, "too_close_to_tell": 2}, "mean_difference": 0.08, "mean_absolute_difference_as_percent_of_the_mean_size": 4.6, "mean_absolute_difference_in_changes_between_members_as_percent_of_their_mean_size": 20.2}}}, {"quantity": "heaped less flat, for the whole cluster (positive if flat is lower), in eV", "methods_and_checks": ["Slab DFT in our DFT code, on the lowest flat and heaped clusters that a search with learned potentials and DFT found. Each semilocal method relaxed those, and any hybrid's or VASP's values are single points. A positive binding is a gain. One that breaks or much stretches a bond of the slab counts as reacted, and is used only where no other was found, or where most clusters react. A cluster is heaped if an atom sits on top of others, or stands over 1.2 Å above one and clearly further from the slab, so an upright one counts. Any other is called flat, and can be tilted, puckered or even three-dimensional. Either may be a saddle. This method missed our own marks against measurements. In r²SCAN+rVV10, dimers' binding on metals had a median error of 47% (0.09 eV; always guessing the measured median gives 34%), too strong in 6 of 14, with the right sign in 10 of 11 changes over 0.1 eV. Lone atoms' binding, nearly all on metals, had a median error of 26% (0.53 eV; always guessing the measured median gives 15%), too strong in 21 of 26, with the right sign in 48 of 62 changes over 0.1 eV. Whether the flat cluster of six is the lower gave the observed wetting in 50 of 59 pairs, and wrongly said 'wets' in 9 and 'does not wet' in 0, while guessing that metals alone are wetted gets 50. No nitride, silica or passivated face was among these. The search can miss a form's lowest cluster, and the slab, its mesh or a sheet's cell can be too small. A search of twice the effort from another seed, on 25 random pairs whose surface mostly stays intact, ended over 0.1 eV lower for 8 of 129 structures and as much higher for 1 (by at most 1.2 eV, or 11% of that one's binding against free atoms). It found 6 forms that the first hadn't, and missed 3. With a denser mesh (and a metal one layer thicker) or a wider sheet, the binding per atom of 12 clusters of four against free atoms moved by at most 0.09 eV (2%). Heaped less flat moved by at most 0.11 eV (10% of its mean size), but for one case whose new search missed the lowest heap, by 2.0 eV."], "members": [{"member": "3 atoms", "note": "Its own record lists doubts.", "r²SCAN+rVV10": 0.2, "PBEsol": -0.05, "rev-vdW-DF2": -0.08}, {"member": "4 atoms", "note": "Its own record lists doubts.", "r²SCAN+rVV10": -0.56, "PBEsol": -0.5, "rev-vdW-DF2": -0.49, "HSE06+D3(BJ)": -0.57}, {"member": "5 atoms", "note": "Its own record lists doubts.", "r²SCAN+rVV10": -0.68}, {"member": "6 atoms", "note": "Its own record lists doubts.", "r²SCAN+rVV10": -1.29, "rev-vdW-DF2": -1.37, "HSE06+D3(BJ)": -1.64}], "agreement": {"margin": 0.05, "all methods": {"on_each_member's_sign": {"agree": 2, "disagree": 1}, "on_each_pair's_order": {"agree": 3, "disagree": 0}}, "rev-vdW-DF2 against r²SCAN+rVV10": {"on_each_member's_sign": {"agree": 2, "disagree": 1}, "on_each_pair's_order": {"agree": 3, "disagree": 0}, "mean_difference": -0.0967, "mean_absolute_difference_as_percent_of_the_mean_size": 21.0, "mean_absolute_difference_in_changes_between_members_as_percent_of_their_mean_size": 23.5}, "PBEsol against r²SCAN+rVV10": {"on_each_member's_sign": {"agree": 1, "disagree": 0, "too_close_to_tell": 1}, "on_each_pair's_order": {"agree": 1, "disagree": 0}, "mean_difference": -0.095, "mean_absolute_difference_as_percent_of_the_mean_size": 40.8, "mean_absolute_difference_in_changes_between_members_as_percent_of_their_mean_size": 40.8}, "HSE06+D3(BJ) against r²SCAN+rVV10": {"on_each_member's_sign": {"agree": 2, "disagree": 0}, "on_each_pair's_order": {"agree": 1, "disagree": 0}, "mean_difference": -0.18, "mean_absolute_difference_as_percent_of_the_mean_size": 19.5, "mean_absolute_difference_in_changes_between_members_as_percent_of_their_mean_size": 46.6}}}]}